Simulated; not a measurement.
{"formula": "Y2PtAg3", "space_group": "Pmm2", "property": "orbital make-up of the electronic states", "method": {"name": "r²SCAN, with Löwdin's projections of the states", "program": "our DFT code", "known_error": "In our tests on 61 crystals, our DFT code and VASP agreed within 0.05 eV on a centre and 1 point on a share nine times in ten, but another choice of orbitals often changes a share by 10 to 60% of itself, and typically moves a centre by 0.1 eV, or by 0.3 for an early metal's d and 0.7 for a metal's p."}, "notes": ["Our DFT code projects the states on free atoms' orbitals, made orthogonal by Löwdin's method, and our own script averages over energy, so counts and shares are approximate.", "A shell's centre is the mean energy of the middle 80% of its filled states, over all its element's atoms, and its marks are the means around their 10% and 90% points. Its count includes its share of the bonds, so a formally empty shell has one too.", "Energies are from the Fermi level, and states are counted down to −12 eV, or −17 for Y 4d. A shell may have gaps between its marks, so its centre is a mean and needn't be a level. Weight in a distant band can pull a mark far out, and the centre too.", "Densities of states are of both spins, and are converged to about 5%, except beside narrow peaks and in dips. Those at the Fermi level are averaged over about 0.1 eV, so beside a steep edge they take in its tail.", "The rest of the states lies in shells that aren't named, such as most elements' outer s, or in no orbital, as between the atoms. Most metals' empty p shells aren't projected on, so their neighbours' counts and shares take in part of that weight.", "The d shell of Y is wide enough to take in part of the neighbours' states, so its weight in the filled states and at the Fermi level can be too high.", "These states are calculated without spin–orbit coupling, which would split Pt 5d."], "caution": "The crystal's structure or ground state is in some doubt; see the notes after the results.", "structure": {"cell": {"a": 3.455, "b": 4.691, "c": 8.028}, "sites": [["Y", "1a", 0, 0, 0], ["Y", "1b", 0, 0.5, 0.4364], ["Pt", "1c", 0.5, 0, 0.2979], ["Ag", "1c", 0.5, 0, 0.6352], ["Ag", "1d", 0.5, 0.5, 0.1222], ["Ag", "1d", 0.5, 0.5, 0.7904]], "relaxed_in": "r²SCAN", "starting_structure": "a guess, made by putting other elements into a known structure and scaling its cell"}, "values": {"filled_shells": {"Y 4d": {"electrons_per_atom": 2.0, "centre_eV": -2.4, "lower_mark_eV": -5.6, "upper_mark_eV": -0.2}, "Pt 5d": {"electrons_per_atom": 9.1, "centre_eV": -3.06, "lower_mark_eV": -4.9, "upper_mark_eV": -1.9}, "Ag 4d": {"electrons_per_atom": 9.8, "centre_eV": -5.06, "lower_mark_eV": -6.0, "upper_mark_eV": -3.6}}, "states_at_the_fermi_level_per_eV_per_atom": 0.63, "mean_states_per_eV_per_atom_in_ranges_from_the_fermi_level": {"−1.5 to 0 eV": 0.4, "−0.3 to 0 eV": 0.62, "0 to 0.3 eV": 0.59, "0 to 1.5 eV": 0.66}, "shares_at_the_fermi_level_percent": {"Y 4d": 56, "Pt 5d": 5, "Ag 4d": 4, "the rest": 36}, "states_at_the_fermi_level_per_eV_per_atom_of_its_element": {"Y 4d": 1.04, "Pt 5d": 0.17, "Ag 4d": 0.044}}, "ground_state": {"method": "r²SCAN", "program": "our DFT code", "energy_above_hull_meV_per_atom": 127, "magnetic_order": "none"}, "notes_on_the_results": {"notes": ["Within 1.5 eV of the Fermi level the density of states, per eV and atom and averaged over about 0.1 eV, is highest (0.89) at +1.30 eV. Within 1.5 eV of the Fermi level it is lowest (0.31) at −1.00 eV.", "The remaining notes are on the crystal's structure and ground state.", "The crystal's relaxation moved far from the starting structure."]}, "run_times": {"this_property": ["Our DFT code, r²SCAN single point with density of states (6 atoms, 400 k-points, 2,128-point k-mesh for the density of states): 33 s on 16 vCPUs (AMD EPYC)."]}}